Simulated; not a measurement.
{"formula": "Ba4LuSbO8", "space_group": "Cmmm", "property": "effective masses", "method": {"name": "r²SCAN without spin–orbit coupling or phonons, as the bare bands' conductivity masses, averaged over each edge's carriers at 300 K", "program": "The DFT code and BoltzTraP2 26.3.1", "known_error": "We have no test on bands as narrow as its holes', whose masses depend strongly on the functional, and whose real carriers often hop as small polarons, while in our tests the electrons' masses of 12 semiconductors were 8% off HSE06's."}, "notes": ["A carrier's mass is the harmonic mean over directions.", "The distance to the next band is the least at one k-point, among the states within 0.1 eV of the edge.", "r²SCAN puts lutetium's filled 4f level too high, so it may form the valence top here or mix into it, where a real crystal's doesn't.", "Coordinates of k are in the reciprocal axes of the conventional cell.", "The remaining notes are on the crystal's structure and ground state.", "The gap in r²SCAN is typically 20 to 30% too narrow, by our tests."], "values": {"electron_mass_mₑ": 0.57, "electron_masses_by_direction_mₑ": {"along a": 0.49, "along c": 0.5, "along b": 0.79}, "electron_density_of_states_mass_mₑ": 0.57, "effective_density_of_conduction_states_at_300_K_per_cm3": 1.1e+19, "conduction_bottom_at": "zone-boundary point k = (0, 1, 0)", "distance_to_the_next_conduction_band_eV": 0.6, "hole_mass_mₑ": 4.7, "hole_masses_by_direction_mₑ": {"along b": 2.1, "along a": 11, "along c": 12}, "hole_density_of_states_mass_mₑ": 5.0, "effective_density_of_valence_states_at_300_K_per_cm3": 2.8e+20, "valence_top_at": "zone-boundary point k = (0, 0, 0.5)", "distance_to_the_next_valence_band_eV": 0.23}, "structure": {"cell": {"a": 5.889, "b": 13.503, "c": 5.909}, "sites": [["Ba", "4i", 0, 0.3524, 0], ["Ba", "4j", 0, 0.1477, 0.5], ["Lu", "2a", 0, 0, 0], ["Sb", "2c", 0.5, 0, 0.5], ["O", "4i", 0, 0.1636, 0], ["O", "4j", 0, 0.3498, 0.5], ["O", "8o", 0.2596, 0, 0.2646]], "relaxed_in": "r²SCAN", "starting_structure": "a guess, made by putting other elements into another crystal's structure, and relaxing or resizing it with learned potentials"}, "ground_state": {"method": "r²SCAN", "program": "dft", "energy_above_hull_meV_per_atom": 0, "magnetic_order": "none"}, "run_times": {"this_property": ["r²SCAN single point with band energies (14 atoms, 36 k-points, bands at 50 k-points): 11 s on 4 vCPUs (AMD EPYC).", "r²SCAN single point with band energies, 4 runs (14 atoms, 36 k-points): from 20 s (bands at 320 k-points) to 38 s (bands at 90 k-points) on 16 vCPUs (Intel Xeon), summing to 1.9 min.", "BoltzTraP2, band interpolation and Boltzmann transport (14 atoms, 5 bands, 344 irreducible k-points): 4 s on 4 vCPUs (AMD EPYC).", "Together these used 32 vCPU-minutes."]}}